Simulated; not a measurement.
{"formula": "Lu(IO3)F2", "space_group": "C2", "property": "band gap", "method": {"name": "HSE06, without phonons or spin–orbit coupling, but for the values that name the coupling", "program": "dft", "known_error": "In our tests on crystals other than halides to which it gave 4 to 6 eV, HSE06 missed 14 measured band gaps by 0.4 eV on average, nearly always too narrow, and 28 edges of absorption by as much, either way."}, "notes": ["The change that spin–orbit coupling makes to the gap is from HSE06 made self-consistent with it.", "Coordinates of k are in the reciprocal axes of the conventional cell."], "values": {"band_gap_eV": 5.37, "gap_type": "indirect", "valence_top_at": "Γ", "conduction_bottom_at": "zone-boundary point k = (1, 0, −0.5)", "least_direct_gap_eV": 5.42, "least_direct_gap_at": "zone-boundary point k = (1, 0, −0.5)", "band_gap_with_spin_orbit_eV": 5.26, "least_direct_gap_with_spin_orbit_eV": 5.33}, "structure": {"cell": {"a": 12.259, "b": 5.258, "c": 5.794, "beta": 101.26}, "sites": [["Lu", "4c", 0.1128, 0, 0.3415], ["I", "4c", 0.1325, 0.462, 0.8621], ["O", "4c", 0.0821, 0.1832, 0.6838], ["O", "4c", 0.1043, 0.3691, 0.1456], ["O", "4c", 0.2208, 0.8762, 0.0862], ["F", "2a", 0, 0.868, 0], ["F", "2b", 0, 0.7564, 0.5], ["F", "4c", 0.22, 0.6936, 0.5346]], "relaxed_in": "r²SCAN", "starting_structure": "a guess, made by putting other elements into another crystal's structure, and relaxing or resizing it with learned potentials"}, "ground_state": {"method": "r²SCAN", "program": "dft", "energy_above_hull_meV_per_atom": 3, "band_gap_eV": 4.36, "band_gap_with_spin_orbit_eV": 4.23, "magnetic_order": "none"}, "run_times": {"this_property": ["HSE06 single point with band energies, 2 runs (14 atoms): 17 s (30 k-points, bands at 2 k-points) and 35 s (36 k-points, bands at 4 k-points) on 16 vCPUs (Intel Xeon).", "HSE06+SOC single point with band energies (14 atoms, 30 k-points, bands at 2 k-points): 3.4 min on 16 vCPUs (Intel Xeon).", "Together these used 68 vCPU-minutes."]}}